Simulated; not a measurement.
{"series": "Local modes of C_Al–O_i in α-Al₂O₃, by charge", "what_changes": "the charge", "about": "These values are gathered from the members' own records, and the series may have further members that aren't given here. A pair of members is compared in the methods that have both. The methods disagree on it if two put it in opposite orders, each by more than any stated margin, and it's otherwise too close to tell if one is within that margin. Signs are counted likewise. A percentage is null where the mean size is within the margin. Agreement between methods doesn't show that they're right.", "quantities": [{"quantity": "the harmonic wavenumber of the highest local vibrational mode of the defect's light atoms and their neighbours, in cm⁻¹", "methods_and_checks": ["Plane-wave PAW DFT in VASP, by finite displacements, in cells of 64 to 224 sites. Each method relaxes the defect itself, on one fixed lattice. A mode counts as local only outside the host's phonon bands, so a defect with none may still vibrate faster than one whose mode lies in a gap between them. Another method's value is for the mode that is highest in r²SCAN, though it may not be that method's own highest. It's r²SCAN's value times their ratio, which may be from a smaller cell or fewer k-points. A small v is a vacancy. For modes of heavier atoms, r²SCAN passed a check against 45 measured lines in semiconductors, with none in an oxide. It found no mode for one. Its harmonic values of the rest were 2.0% off on average and 9% at worst, and its changes between defects in one host were 8% off, with the right sign in 269 of the 270 that were over 3%. HSE06 was about 2% off, and PBEsol and RPBE 3 to 4% too low."], "members": [{"member": "-3", "note": "In r²SCAN it lies 88% above the host's phonon bands. The light atom with the largest share is C (61%), which is nearest to O at 1.24 Å and O at 1.27 Å.", "r²SCAN": 1647.0, "HSE06": 1697.0, "PBEsol": 1617.0, "RPBE": 1607.0}, {"member": "-1", "note": "In r²SCAN it lies 129% above the host's phonon bands. The light atom with the largest share is C (61%), which is nearest to O at 1.16 Å and O at 1.34 Å.", "r²SCAN": 2011.0, "HSE06": 2061.0, "PBEsol": 1959.0, "RPBE": 1957.0}, {"member": "+1", "note": "In r²SCAN it lies 29% above the host's phonon bands. The light atom with the largest share is C (73%), which is nearest to O at 1.38 Å and O at 1.40 Å.", "r²SCAN": 1132.0, "HSE06": 1185.0, "PBEsol": 1107.0, "RPBE": 1101.0}, {"member": "+2", "note": "In r²SCAN it lies 31% above the host's phonon bands. The light atom with the largest share is C (72%), which is nearest to O at 1.37 Å and O at 1.40 Å.", "r²SCAN": 1151.0, "HSE06": 1195.0, "PBEsol": 1142.0, "RPBE": 1133.0}], "agreement": {"margin": 10.0, "all methods": {"on_each_member's_sign": {"agree": 4, "disagree": 0}, "on_each_pair's_order": {"agree": 5, "disagree": 0, "too_close_to_tell": 1}}, "HSE06 against r²SCAN": {"on_each_member's_sign": {"agree": 4, "disagree": 0}, "on_each_pair's_order": {"agree": 5, "disagree": 0, "too_close_to_tell": 1}, "mean_difference": 49.2, "mean_absolute_difference_as_percent_of_the_mean_size": 3.3, "mean_absolute_difference_in_changes_between_members_as_percent_of_their_mean_size": 0.9}, "PBEsol against r²SCAN": {"on_each_member's_sign": {"agree": 4, "disagree": 0}, "on_each_pair's_order": {"agree": 6, "disagree": 0}, "mean_difference": -29.0, "mean_absolute_difference_as_percent_of_the_mean_size": 2.0, "mean_absolute_difference_in_changes_between_members_as_percent_of_their_mean_size": 4.3}, "RPBE against r²SCAN": {"on_each_member's_sign": {"agree": 4, "disagree": 0}, "on_each_pair's_order": {"agree": 6, "disagree": 0}, "mean_difference": -35.8, "mean_absolute_difference_as_percent_of_the_mean_size": 2.4, "mean_absolute_difference_in_changes_between_members_as_percent_of_their_mean_size": 3.7}}}]}